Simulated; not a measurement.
{"formula": "TiPt5Si", "space_group": "P4/mmm", "property": "orbital make-up of the electronic states", "method": {"name": "r²SCAN, with Löwdin's projections of the states", "program": "our DFT code", "known_error": "In our tests on 61 crystals, our DFT code and VASP agreed within 0.05 eV on a centre and 1 point on a share nine times in ten, but another choice of orbitals often changes a share by 10 to 60% of itself, and typically moves a centre by 0.1 eV, or by 0.3 for an early metal's d and 0.7 for a metal's p."}, "notes": ["Our DFT code projects the states on free atoms' orbitals, made orthogonal by Löwdin's method, and our own script averages over energy, so counts and shares are approximate.", "A shell's centre is the mean energy of the middle 80% of its filled states, over all its element's atoms, and its marks are the means around their 10% and 90% points. Its count includes its share of the bonds, so a formally empty shell has one too.", "Energies are from the Fermi level, and states are counted down to −12 eV, or −17 for Ti 3d and Si 3p. A shell may have gaps between its marks, so its centre is a mean and needn't be a level. Weight in a distant band can pull a mark far out, and the centre too.", "Densities of states are of both spins, and are converged to about 5%, except beside narrow peaks and in dips. Those at the Fermi level are averaged over about 0.1 eV, so beside a steep edge they take in its tail.", "The rest of the states lies in shells that aren't named, such as most elements' outer s, or in no orbital, as between the atoms. Most metals' empty p shells aren't projected on, so their neighbours' counts and shares take in part of that weight.", "These states are calculated without spin–orbit coupling, which would split Pt 5d."], "values": {"filled_shells": {"Ti 3d": {"electrons_per_atom": 2.7, "centre_eV": -3.59, "lower_mark_eV": -6.5, "upper_mark_eV": -1.3}, "Pt 5d": {"electrons_per_atom": 9.0, "centre_eV": -4.31, "lower_mark_eV": -6.7, "upper_mark_eV": -1.9}, "Si 3p": {"electrons_per_atom": 2.9, "centre_eV": -5.62, "lower_mark_eV": -8.3, "upper_mark_eV": -1.9}}, "states_at_the_fermi_level_per_eV_per_atom": 0.2, "mean_states_per_eV_per_atom_in_ranges_from_the_fermi_level": {"−1.5 to 0 eV": 0.35, "−0.3 to 0 eV": 0.098, "0 to 0.3 eV": 0.5, "0 to 1.5 eV": 0.97}, "shares_at_the_fermi_level_percent": {"Ti 3d": 54, "Pt 5d": 25, "Si 3p": 7, "the rest": 14}, "states_at_the_fermi_level_per_eV_per_atom_of_its_element": {"Ti 3d": 0.75, "Pt 5d": 0.07, "Si 3p": 0.093}}, "structure": {"cell": {"a": 3.949, "c": 6.827}, "sites": [["Ti", "1a", 0, 0, 0], ["Pt", "1c", 0.5, 0.5, 0], ["Pt", "4i", 0, 0.5, 0.2844], ["Si", "1d", 0.5, 0.5, 0.5]], "relaxed_in": "r²SCAN", "starting_structure": "a guess, made by putting other elements into another crystal's structure, and relaxing or resizing it with learned potentials"}, "ground_state": {"method": "r²SCAN", "program": "our DFT code", "energy_above_hull_meV_per_atom": 0, "magnetic_order": "none"}, "notes_on_the_results": {"notes": ["Within 1.5 eV of the Fermi level the density of states, per eV and atom and averaged over about 0.1 eV, is highest (1.65) at +0.65 eV. It stays above half of that from +0.28 to +1.23 eV. Within 1.5 eV of the Fermi level it is lowest (0.079) at −0.20 eV."]}, "run_times": {"this_property": ["Our DFT code, r²SCAN single point with density of states (7 atoms, 405 k-points, 2,890-point k-mesh for the density of states): 33 s on 4 vCPUs (AMD EPYC)."]}}